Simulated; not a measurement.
{"film": "amorphous SnO₂", "defect": "an oxygen vacancy", "series": "Oxygen vacancies in amorphous SnO₂, from site to site", "method": "Plane-wave PAW DFT in our DFT code, at the one k-point (¼, ¼, ¼) and at the film's own fixed lattice. r²SCAN found the structures, with the middle of a smooth cutoff at 330 eV in the searches and then at 540 eV. HSE06, DD-PBE0 and HISS are single points at those structures, at 510 eV. DD-PBE0 has 1/ε∞ = 0.259 of exact exchange, by the film's calculated ε∞, and HISS is a double range-separated hybrid. An even number of electrons was relaxed without spin, and then tested for a lower magnetic state in r²SCAN, but in the hybrids only at saddles with a narrow gap. \"HSE06, relaxed\" is no single point, but has each structure converged again in HSE06. At each charge DFT relaxed starting structures about the site, and for a full shell that stayed there a learned potential proposed more. The lowest form at the site was taken, which needn't be the lowest in the cell. Where hops were searched, it then settled, step by step, into any lower minimum that it reaches with its electrons kept, either over less than 0.2 eV or, if that minimum is no hop away, by a way no higher than its lowest hop. Values are for the settled form unless they say otherwise. A vacancy lies at that O site of the perfect film which is left over when all O are matched to those by the least movement, so it can move while trapped electrons stay on some of the same metals. An ionised one often settles at another site, and its main level then includes that move. Annealing, which wasn't done, would let an ionised one find lower sites and the glass close up further about it, and so raise its levels. Where no other start held two electrons, some moved metals or an O by 1 to 3 Å to make room for them, and how fast such a form arises is unknown. A hop moves an O or H by over 1.5 Å to another site, or changes what an H is bonded to. It keeps any trapped electrons at every minimum and saddle on its way, and in r²SCAN has a barrier back of at least 0.15 eV. Its barrier is r²SCAN's highest saddle over the start, with no zero-point energy or correction for images. Where it has several, those within 0.1 eV of that one were tested too, and some lower ones, as where its prefactor is large. Its rate adds the waiting time over any of them that lengthens the wait by a quarter or more in some method. An untested one may still be the slowest. A rate is along that one way, and counts no time in any minimum but the start. A hop's end may fall further. A single hop may be undone, so these aren't the activation energies of diffusion. Climbing-image nudged elastic bands (NEBs) ran towards the likeliest neighbouring minima. A saddle was sought at each hump, and any that converged was relaxed down both sides, until saddles, or NEBs with no hump, joined the two ends, or a few rounds had run. The lowest hops found are given, with each sort of end in turn. Rates are from harmonic transition-state theory with quantum modes and no thermal expansion, times Skodje and Truhlar's tunnelling factor for a parabolic barrier. A prefactor is one saddle's rate divided by exp(−barrier/kT), so it includes the zero-point energy, which the barrier leaves out. Every method's rate has r²SCAN's prefactor, in which any other mode within 15 cm⁻¹ of zero counts as 15. The modes are the whole cell's, at the lower cutoff. Structures and charges are r²SCAN's. A metal counts as bonded to O and to H within 2.6 and 2.35 Å for Sn. A bond to O is broken or made if it passes that by 0.15 Å on both sides. Coordinates are in Å from the O, the vacant site, the H or the middle of two H.", "film's_making": "The film is modelled by 6 cubic and periodic cells of 156 atoms, with no surface and no hydrogen of their own. They're fully oxidised (Sn at +4), so no cation dopes them, and they have no carriers. A learned potential cooled each from a melt, at 30 K/ps from 1,900 to 700 K, at no pressure. r²SCAN relaxed the cells to zero pressure, though a cube keeps a shear stress, mostly of 1 to 2 GPa, and aged them: it put a vacancy (neutral, and +2) or a proton at each O, or a hydride beside each metal atom, relaxed, undid that and relaxed again, and kept forms that were over 0.04 eV lower with no O–O or metal–metal bond. A wider search can still find lower ones. A sputtered or ALD film isn't made so, and its structure may differ.", "known_errors": "A random sample of defects was repeated, across some tens of amorphous oxides of In or Sn with various other cations. At the same structures, 55 r²SCAN barriers differed in VASP by 0.04 eV (root mean square; 5% of their mean). Against the RPA at the same structures, 227 barriers differed by 14% of their mean in r²SCAN, 8% in HSE06, 7% in DD-PBE0 and 18% in HISS (root mean squares). On average r²SCAN's were 7% lower, and HISS's 7% higher. The following tests are of the same methods in amorphous In–Ga–Zn oxides, and not in this film. At 34 sites r²SCAN's search was repeated with twice the effort and another seed. Of their 50 lowest barriers, 37 stayed within 0.05 eV. The rest moved by a median of 24%, and three several-fold, mostly as the defect began in another form. At the full cutoff and with opposite finite differences, 12 hops' r²SCAN prefactors moved by 0.08 of a decade (root mean square; 20%), but the harmonic approximation itself wasn't tested. Converged again in cells eight times as large, in r²SCAN at the lower cutoff, 61 barriers moved by 0.10 eV (root mean square; 12% of their mean), and most where the defect rearranges the film widely. Nine more had saddles whose filled level lay over r²SCAN's conduction edge or within 0.3 eV of it, and at least four of those ionised. Even with their electrons kept at the defect, the nine fell by 25% on average (17% in HSE06 at those structures), and two by over 75%. ", "lab_check": "Nothing that this method gives for defects in this film has been checked against measurements. Against six measured amorphous oxides with Sn or Mg, HSE06's gaps were on average 31% too narrow, and HISS's and DD-PBE0's 12 and 15% off (root mean squares). What follows is of the same method in oxides of In, Ga and Zn alone. We found no measured barrier or rate that is known to be this defect's, so these values are unchecked. Models of films' anneals and transistors' drift that were built on like calculations have missed their tests against measurements.", "cell": {"atoms": "Sn52 O104", "side_Å": 12.75, "film's_density_g/cm³": 6.41}, "site": "cell 6, site 149 (Sn3), an O that was chosen at random, apart from its cell's others", "charges": [{"charge": "+2", "start": {"vacant_O_site_in_the_perfect_film": {"its_metals_(and_how_many_O_each_has)": "Sn at 2.02 Å (6 O), Sn at 2.03 Å (6 O), Sn at 2.09 Å (6 O)", "Bader_charge_e": -1.29, "electron's_potential_energy_over_the_mean_at_O_eV": -0.19}}, "search": "30 relaxations at neighbouring places, 52 NEBs and 58 saddles", "hops": [{"hop": "the vacancy moves", "saddles_on_the_way": 2, "at_the_highest": "a rearrangement on the way", "film's_change": {"furthest_move": "O by 1.65 Å", "move_over_0.5_Å": "12 O and 2 Sn", "bonds_broken": "5 Sn–O", "bonds_made": "7 Sn–O"}, "saddle": {"its_unstable_mode_moves_most": "O", "moving_O's_metals": "Sn at 1.95 Å (6 O), Sn at 2.03 Å (6 O)", "atoms_within_3.5_Å_of_the_moving_O_xyz": "O 0.00 0.00 0.00; Sn 1.45 1.30 0.12; Sn -1.29 -0.99 1.20; O 1.79 0.17 2.03; O -2.58 0.53 0.78; Sn -1.84 1.94 -0.73; O 0.17 2.69 -0.83; O -1.87 -2.11 -0.28; O -1.07 1.11 -2.42; O 1.79 0.89 -2.16; O -0.96 0.60 2.73; Sn 1.99 -1.79 1.32; O 0.60 -2.08 -2.09; O 0.18 -1.92 2.35; O 2.63 -1.88 -0.56; O 1.21 2.94 1.42", "imaginary_wavenumber_cm⁻¹": 138}, "end": {"metals_about_the_emptied_site": "Sn3"}, "end_over_the_start_eV": {"r²SCAN": -0.28, "HSE06": -0.17, "DD-PBE0": -0.16, "HISS": 0.0, "HSE06, relaxed": -0.12}, "barrier_eV": {"r²SCAN": 0.41, "HSE06": 0.47, "DD-PBE0": 0.48, "HISS": 0.52, "HSE06, relaxed": 0.47}, "barrier's_range_across_methods": {"eV": 0.11, "percent_of_their_mean": 23}, "zero-point_change_eV": -0.02, "rates": {"100 °C": {"prefactor_THz": 19.0, "log10_of_the_rate_per_second": {"r²SCAN": 7.7, "HSE06": 6.9, "DD-PBE0": 6.9, "HISS": 6.2, "HSE06, relaxed": 6.9}, "range_in_decades": 1.5}, "250 °C": {"prefactor_THz": 18.0, "log10_of_the_rate_per_second": {"r²SCAN": 9.3, "HSE06": 8.7, "DD-PBE0": 8.7, "HISS": 8.2, "HSE06, relaxed": 8.7}, "range_in_decades": 1.1}, "400 °C": {"prefactor_THz": 18.0, "log10_of_the_rate_per_second": {"r²SCAN": 10.2, "HSE06": 9.7, "DD-PBE0": 9.7, "HISS": 9.3, "HSE06, relaxed": 9.7}, "range_in_decades": 0.8}}}, {"hop": "the vacancy moves", "saddles_on_the_way": 2, "at_the_highest": "a rearrangement on the way", "film's_change": {"furthest_move": "O by 1.73 Å", "move_over_0.5_Å": "11 O and 2 Sn", "bonds_broken": "5 Sn–O", "bonds_made": "9 Sn–O"}, "saddle": {"its_unstable_mode_moves_most": "O", "moving_O's_metals": "Sn at 2.02 Å (7 O), Sn at 2.04 Å (6 O)", "atoms_within_3.5_Å_of_the_moving_O_xyz": "O 0.00 0.00 0.00; Sn -0.93 -0.49 -1.72; Sn 1.26 1.57 0.29; O 2.55 -0.03 0.94; Sn 2.32 -1.31 -0.76; O 2.37 0.65 -1.37; O -2.26 1.45 -0.97; O -1.44 -2.36 -0.92; O 1.23 -2.71 0.29; Sn -1.75 -0.27 2.41; O -0.25 2.98 0.21; O 1.05 -1.66 -2.27; O -0.12 0.99 -2.91; O -0.52 -1.92 2.38; O -3.01 -0.54 0.89; O 1.25 2.05 2.23; Sn -0.73 -3.21 0.79", "imaginary_wavenumber_cm⁻¹": 56}, "end": {"metals_about_the_emptied_site": "Sn3"}, "end_over_the_start_eV": {"r²SCAN": -0.43, "HSE06": -0.52, "DD-PBE0": -0.52, "HISS": -0.63, "HSE06, relaxed": -0.46}, "barrier_eV": {"r²SCAN": 0.74, "HSE06": 0.86, "DD-PBE0": 0.87, "HISS": 1.09, "HSE06, relaxed": 0.88}, "barrier's_range_across_methods": {"eV": 0.36, "percent_of_their_mean": 40}, "zero-point_change_eV": -0.02, "rates": {"100 °C": {"prefactor_THz": 5.6, "log10_of_the_rate_per_second": {"r²SCAN": 2.8, "HSE06": 1.2, "DD-PBE0": 1.0, "HISS": -2.0, "HSE06, relaxed": 0.9}, "range_in_decades": 4.8}, "250 °C": {"prefactor_THz": 5.1, "log10_of_the_rate_per_second": {"r²SCAN": 5.6, "HSE06": 4.5, "DD-PBE0": 4.3, "HISS": 2.2, "HSE06, relaxed": 4.2}, "range_in_decades": 3.4}, "400 °C": {"prefactor_THz": 4.9, "log10_of_the_rate_per_second": {"r²SCAN": 7.2, "HSE06": 6.3, "DD-PBE0": 6.2, "HISS": 4.5, "HSE06, relaxed": 6.1}, "range_in_decades": 2.7}}}, {"hop": "the vacancy moves", "saddles_on_the_way": 2, "at_the_highest": "a rearrangement on the way", "film's_change": {"furthest_move": "O by 2.03 Å", "move_over_0.5_Å": "7 O and 3 Sn", "bonds_broken": "4 Sn–O", "bonds_made": "5 Sn–O"}, "saddle": {"its_unstable_mode_moves_most": "O", "moving_O's_metals": "Sn at 1.95 Å (5 O), Sn at 1.95 Å (6 O)", "atoms_within_3.5_Å_of_the_moving_O_xyz": "O 0.00 0.00 0.00; Sn 1.20 1.43 -0.57; Sn -1.34 -0.80 1.17; O 2.64 0.13 -0.32; O 0.23 -1.83 2.07; Sn 2.17 -1.24 1.24; O -2.64 0.80 0.81; O 0.45 -2.07 -1.97; O -0.96 0.71 2.68; O -2.62 -1.43 -0.33; O -1.21 1.20 -2.49; O -0.13 2.88 -0.95; Sn -2.03 2.14 -0.84; O 1.63 0.98 -2.54; O 2.12 0.36 2.43; O 1.50 2.72 0.97; Sn 2.30 -1.09 -2.06", "imaginary_wavenumber_cm⁻¹": 120}, "end": {"metals_about_the_emptied_site": "Sn3"}, "end_over_the_start_eV": {"r²SCAN": -0.11, "HSE06": -0.38, "DD-PBE0": -0.39, "HISS": -0.65}, "barrier_eV": {"r²SCAN": 1.02, "HSE06": 0.82, "DD-PBE0": 0.81, "HISS": 0.65, "HSE06, relaxed": 0.87}, "barrier's_range_across_methods": {"eV": 0.37, "percent_of_their_mean": 44}, "zero-point_change_eV": 0.08, "other_saddles_that_slow_it": [{"over_r²SCAN's_highest_eV": {"r²SCAN": -0.03, "HSE06": 0.09, "DD-PBE0": 0.1, "HISS": 0.27}, "imaginary_wavenumber_cm⁻¹": 95, "zero-point_change_eV": 0.05, "prefactor_THz": {"100 °C": 0.37, "250 °C": 0.49, "400 °C": 0.55}}], "rates": {"100 °C": {"prefactor_THz": 0.19, "log10_of_the_rate_per_second": {"r²SCAN": -2.6, "HSE06": -0.8, "DD-PBE0": -0.8, "HISS": -1.0, "HSE06, relaxed": -1.4}, "range_in_decades": 1.8}, "250 °C": {"prefactor_THz": 0.3, "log10_of_the_rate_per_second": {"r²SCAN": 1.5, "HSE06": 2.8, "DD-PBE0": 2.8, "HISS": 2.7, "HSE06, relaxed": 2.4}, "range_in_decades": 1.3}, "400 °C": {"prefactor_THz": 0.36, "log10_of_the_rate_per_second": {"r²SCAN": 3.8, "HSE06": 4.8, "DD-PBE0": 4.8, "HISS": 4.8, "HSE06, relaxed": 4.4}, "range_in_decades": 1.0}}, "notes": ["At the end, relaxing in HSE06 led to another structure, with a move of 1.1 Å, so that has no value.", "Its rates count the other saddle given too, while the barrier and the prefactor beside them are those of r²SCAN's highest alone. A height over it is from single points at both saddles, as the search left them, with spin tested only at a narrow gap. Relaxed HSE06 takes HSE06's."]}]}, {"charge": "0", "start": {"vacant_O_site_in_the_perfect_film": {"its_metals_(and_how_many_O_each_has)": "Sn at 2.02 Å (6 O), Sn at 2.03 Å (6 O), Sn at 2.09 Å (6 O)", "Bader_charge_e": -1.29, "electron's_potential_energy_over_the_mean_at_O_eV": -0.19}, "trapped_electrons": {"of_the_highest_filled_level": "Sn with 5 O has 18% (and gains 0.60 e), Sn with 5 O has 11% (and gains 0.42 e)", "closest_of_those_metals": "Sn–Sn at 3.27 Å, against 3.58 in the perfect film"}}, "search": "13 relaxations at neighbouring places, 15 NEBs and 10 saddles", "ionising": "It can give electrons to the conduction band. In r²SCAN the lowest such way found has its top 0.01 eV over the start. That is only an upper bound, and has no rate, since the band lies well over its true edge at this k-point.", "hops": "None with a converged saddle and its electrons trapped all the way was found within about 3.5 eV, which doesn't show that there is none.", "notes": ["The search went on past any minimum in which its electrons stayed on the same two metals, or in the same lone pair of a Sn, Sb or Ge, and counted that as its own site."]}], "note_on_the_runs": "A run of rough relaxations has up to four, with the time of all and the steps of the longest.", "run_times": ["rough r²SCAN relaxations of a search, in our DFT code, 14 runs (155 atoms): 60 to 1,793 s each on 4 vCPUs (AMD EPYC, Intel Xeon).", "rough r²SCAN bands, with their saddles and descents, in our DFT code, 67 runs (155 atoms): 223 to 5,538 s each on 4 vCPUs (AMD EPYC, AMD EPYC 9755, Intel Xeon).", "r²SCAN saddle search and single point, in our DFT code, 4 runs (155 atoms): 230 to 499 s each on 8 vCPUs (AMD EPYC, AMD EPYC 9755, Intel Xeon).", "single points in HSE06, DD-PBE0, HISS, with the search for lower states, in our DFT code, 6 runs (155 atoms): 35 to 47 s each on one H100.", "HSE06 saddle search and single point, in our DFT code, 3 runs (155 atoms): 27 to 51 s each on one H100.", "r²SCAN relaxation and single point, in our DFT code, 4 runs (155 atoms): 198 to 341 s each on 8 vCPUs (AMD EPYC 9755, Intel Xeon).", "HSE06 relaxation and single point, in our DFT code, 3 runs (155 atoms): 19 to 38 s each on one H100.", "the whole cell's rough r²SCAN force constants, by finite differences, in our DFT code, 5 runs (155 atoms): 134 to 195 s each on one H100.", "single points in r²SCAN, HSE06, DD-PBE0, HISS, with the search for lower states, in our DFT code, 2 runs (155 atoms): 38 to 53 s each on one H100."]}